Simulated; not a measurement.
{"reaction": "Pt(CH2CHCH2)2 + HCl → Pt(CH2CHCH2)Cl + CH3CHCH2", "what": "Protolysis in the gas: the Cl of HCl takes the place of CH2CHCH2 on Pt, and that leaves with its H.", "abbreviations": {"CH2CHCH2": "allyl"}, "about": "One reaction of two uncharged molecules in the gas. The first is a precursor for atomic layer or chemical vapour deposition, a fragment of one or the product of its earlier exchanges, and the other a co-reactant, etchant, by-product or radical that it may meet. Such reactions run where doses overlap, and are only analogues of those on a surface. The reaction was listed by rule, so the same pair may react faster in another way, and its molecules may never have been made. Each is taken as a monomer, though some, such as BH3 and many of Al's, dimerise. Formulas show which atoms are joined, and no multiple bonds.", "method": {"program": "PySCF 2.15.1, in Gaussian basis sets with density fitting. Elements beyond Kr have scalar-relativistic core potentials, and lighter ones no relativity.", "search": "The learned potential OrbMol-v2 searched each molecule's shapes, conformers and spins. It sought the path from random guesses with the bonds half made, and by drawing the free molecules together, and followed each saddle down on both sides. Isomers of one complex are taken to interconvert freely.", "structures": "The lowest few forms of each molecule and the lowest path's saddles were relaxed in ωB97X-D3(BJ), in def2-TZVP with def2-SVP on C and H. So were that path's intermediates, and the reactants' complex and the deepest one where the potential binds them by over 34 kJ/mol, in one whole spin. That functional also gave the harmonic vibrations (by finite differences), the dipoles, the Mayer bond orders and the Hirshfeld charges, whose free atoms are spherical, spin-restricted Hartree–Fock ones.", "energies": "Single points on those structures in def2-TZVPD, with no counterpoise correction. ωB97M-V is the main method, and each molecule has the spin that is lowest in it. Open shells are unrestricted, and so is a singlet saddle, pair's complex or molecule with a partly filled d shell, where ωB97X-D3(BJ) finds that lower. Those states were tested for stability only in that functional, from which the others start. The d⁰ molecules of Cr, Ru and Os were tested too, unless a doubt says otherwise, but are taken as open shells only where all four functionals prefer that by 8 kJ/mol or more, since exact exchange favours it. Other singlet molecules are restricted and untested. r²SCAN has no exact exchange, and usually puts barriers too low. Spin–orbit coupling is left out, but for the levels of free O, OH and halogen atoms, which are from separate first-order PBE0 runs in our DFT code.", "CCSD(T)": "On restricted Hartree–Fock orbitals with a frozen core, in def2-TZVPP, plus MP2's change on going to def2-QZVPP. It isn't extrapolated to a complete basis. Transition metals' outer s and p shells, and the d shells of Ga to Br and In to I, are correlated in these valence bases with no counterpoise correction, which overbinds their saddles and complexes (by up to 26 kJ/mol, or 39%, in a few tests in MP2).", "thermal_terms": "Ideal gases at 1 bar, of rigid rotors with unscaled harmonic vibrations, each in one conformer. The entropy of modes under about 100 cm⁻¹ is damped by Grimme's formula. All the methods share these terms.", "rates": "Transition-state theory from the free reactants over each saddle, with Eckart's tunnelling. That is in series with their meeting, as hard spheres 5 Å across, and with the products' parting, by detailed balance with such a meeting (or for a single product, with its falling apart at kT/h). They're forward rates, in the limit of high pressure, with any complex in a steady state. An error of 10 kJ/mol changes one eightfold at 300 °C. The shared entropies' error can be tenfold too, and isn't in the spread."}, "known_errors": ["Against measurements on small molecules, ωB97M-V missed three of our five marks. Its reaction enthalpies are off by 7 kJ/mol on average (8%) in 27 cases with no transition metal, which passed, and by 20 (24%) in 14 with one, which missed. Its 16 rates of abstraction are off threefold on average, which passed. Its 12 other rates are off twentyfold, and their changes between like cases by 106%, which missed. The worst are its only two of transition metals: Ti(NMe2)4 with NH3 is ten million times too slow, for no known reason, and Fe(CO)4 with H2, which changes spin, 20,000 times too fast. Its 20 activation energies are off by 7 kJ/mol (42%), which missed. In that order CCSD(T), which lacks that Ti case, is off by 6%, 16%, elevenfold, eightfold and 21%. Four more cases have no calculated rate. Nearly all the rates are of silanes and germanes, and none is of Mo, W, Ru, Rh or Ir, nor of an exchange between centres, a silylation, an addition to an oxo or a transfer of O.", "In 47 random cases with a rate, most of them small, a separate search from other random starts gave one over ten times higher in 1 (2%), by 300,000 times, and over ten times lower in 2.", "DFT refines only the potential's lowest saddle for a stage, unless that fails. "], "molecules": {"Pt(CH2CHCH2)2": {"spin": "singlet", "reacting_bonds": ["Pt–C 2.11 Å, order 0.43; summed over that group's 3 donor atoms, 1.77"], "charges_e": ["Pt +0.27"], "dipole_D": 0.32, "symmetry_number": 2}, "HCl": {"spin": "singlet", "reacting_bonds": ["H–Cl 1.28 Å, order 0.99"], "dipole_D": 1.26, "symmetry_number": 1}, "Pt(CH2CHCH2)Cl": {"spin": "singlet", "reacting_bonds": ["Pt–Cl 2.24 Å, order 0.94"], "charges_e": ["Pt +0.25"], "dipole_D": 5.45, "symmetry_number": 1}, "CH3CHCH2": {"spin": "singlet", "reacting_bonds": ["H–C 1.10 Å, order 0.96"], "dipole_D": 0.39, "symmetry_number": 1}}, "reaction_enthalpy_at_298_K_kJ_mol": {"ωB97M-V": -17.9, "PW6B95-D3(BJ)": -25.5, "PBE0-D3(BJ)": -18.1, "r²SCAN-D4": -23.0, "CCSD(T)": -16.4, "range": "9.1 kJ/mol, 45% of their mean size", "signs": "agree"}, "of_which_zero_point_kJ_mol": 8.9, "reaction_entropy_at_298_K_J_mol_K": 55.1, "ωB97M-V_reaction_free_energy_at_1_bar_kJ_mol": {"100 °C": -38.2, "200 °C": -43.0, "300 °C": -47.4, "400 °C": -51.6}, "paths": [{"whole_spin": "singlet", "tries": 224, "path": "The lowest found. A lower one may exist.", "stages": [{"imaginary_mode_cm-1": "922i", "enthalpy_over_the_free_reactants_at_298_K_kJ_mol": {"ωB97M-V": 75.7, "PW6B95-D3(BJ)": 73.4, "PBE0-D3(BJ)": 64.2, "r²SCAN-D4": 58.1, "CCSD(T)": 80.8, "range": "22.7 kJ/mol, 32% of their mean size", "signs": "agree"}, "of_which_zero_point_kJ_mol": 1.4, "entropy_at_298_K_J_mol_K": -130.2, "parting": ["Pt–C 2.12 Å, order 0.45; summed over that group's 3 donor atoms, 1.41", "H–Cl 1.82 Å, order 0.37"], "forming": ["Pt–Cl 3.18 Å, order 0.16", "H–C 1.34 Å, order 0.47"], "other_bonds_between_the_two": ["Pt–H 1.98 Å, order 0.16"], "charge_on_the_first_reactants_atoms_e": 0.47, "structure_Å": "Pt 0.00 0.00 0.00; C -0.19 2.08 -0.13; H -0.21 2.35 -1.19; H 0.46 2.70 0.50; C -1.38 1.53 0.47; H -1.54 1.61 1.55; C -2.08 0.55 -0.26; H -2.17 0.63 -1.34; H -2.80 -0.08 0.27; C 2.08 -0.36 -0.66; H 2.86 0.33 -0.33; H 1.93 -0.44 -1.74; C 1.62 -1.35 0.21; H 2.01 -1.39 1.23; C 0.47 -2.22 -0.10; H 0.40 -3.11 0.53; H 0.30 -2.45 -1.16; Cl -1.54 -1.76 2.16; H -0.58 -1.79 0.63"}], "lowest_complexes_found": [{"what": "the products' complex", "enthalpy_over_the_free_reactants_at_298_K_kJ_mol": {"ωB97M-V": -114.7, "PW6B95-D3(BJ)": -110.5, "PBE0-D3(BJ)": -115.8, "r²SCAN-D4": -119.7, "range": "9.2 kJ/mol, 8% of their mean size", "signs": "agree"}, "entropy_at_298_K_J_mol_K": -123.4, "parting": ["Pt–C 2.19 Å, order 0.54; summed over that group's 3 donor atoms, 1.06", "H–Cl 3.85 Å, order 0.00"], "forming": ["Pt–Cl 2.33 Å, order 0.75", "H–C 1.10 Å, order 0.96"], "charge_on_the_first_reactants_atoms_e": 0.33}]}], "rates": {"°C": [100, 200, 300, 400], "log10_rate_constant_cm3_per_molecule_and_s": {"ωB97M-V": [-23.6, -21.4, -19.9, -18.8], "PW6B95-D3(BJ)": [-23.3, -21.1, -19.6, -18.6], "PBE0-D3(BJ)": [-22.0, -20.1, -18.8, -17.9], "r²SCAN-D4": [-21.1, -19.4, -18.2, -17.4], "CCSD(T)": [-24.3, -21.9, -20.3, -19.2], "range": [3.2, 2.5, 2.1, 1.8]}, "ωB97M-V_log10_chance_per_collision": [-14.2, -12.0, -10.5, -9.5], "ωB97M-V_limited_at_300_°C_by": "a saddle", "ωB97M-V_tunnelling_factor_at_the_highest_saddle": [1.8, 1.4, 1.3, 1.2]}, "doubts": ["Some of these results are doubtful; see the notes after them."], "notes_on_the_results": {"doubts": ["DFT didn't confirm the potential's lowest saddle for a stage of the singlet path, so the one given is from its next, which was up to 39 kJ/mol higher."]}, "run_times": ["search over shapes, conformers and spins, with the learned potential OrbMol-v2, 4 runs (2 to 17 atoms): 10 to 99 s each on 4 vCPUs (AMD EPYC).", "ωB97X-D3(BJ) relaxations and vibrations, and single points in four functionals, in PySCF, 2 runs (10 to 17 atoms): 272 to 759 s each on 8 vCPUs (AMD EPYC).", "ωB97X-D3(BJ) relaxations and vibrations, and single points in four functionals, in PySCF, 2 runs (2 to 9 atoms): 8 to 117 s each on 4 vCPUs (AMD EPYC).", "search for a reaction's path, with the learned potential OrbMol-v2, 2 runs (19 atoms): 855 to 1,094 s each on 16 vCPUs (AMD EPYC).", "ωB97X-D3(BJ) saddle search and vibrations, and single points in four functionals, in PySCF (19 atoms): 2,368 s on 8 vCPUs (AMD EPYC).", "ωB97X-D3(BJ) relaxation of a complex, its vibrations, and single points in four functionals, in PySCF (19 atoms): 1,278 s on 8 vCPUs (AMD EPYC).", "CCSD(T) in a triple-zeta basis, and MP2 in that and a quadruple-zeta one, in PySCF, 2 runs (17 to 19 atoms): 2,247 to 4,015 s each on 32 vCPUs (Intel Xeon).", "CCSD(T) in a triple-zeta basis, and MP2 in that and a quadruple-zeta one, in PySCF, 2 runs (2 to 9 atoms): 4 to 78 s each on 4 vCPUs (AMD EPYC, Intel Xeon).", "CCSD(T) in a triple-zeta basis, and MP2 in that and a quadruple-zeta one, in PySCF (10 atoms): 471 s on 16 vCPUs (AMD EPYC)."]}